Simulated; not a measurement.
{"material": "Pnma PtSi(100) on F-43m InAs(110)", "family": "metals on semiconductors and insulators", "design": {"substrate": "InAs", "film": "PtSi", "fit": 1}, "method": "One abrupt interface between two stoichiometric slabs in vacuum, at 0 K, with the film strained to the substrate. Indices are on the axes of each space group's standard setting. Each crystal was relaxed beforehand in r²SCAN+rVV10 in VASP. The learned potential PET-MAD ranked its faces and endings, and with D3 chose the arrangement, and but for magnetic metals and some other magnets set the film's thinning and inner displacements and each slab's far face, which DFT holds as they are. r²SCAN+rVV10 in our DFT code (PAW, 480 eV, dipole correction) relaxed up to 6 Å on each side of the interface, and the same atoms of each slab alone, for up to three pairs of endings. The values are those of the pair with the highest work of separation less the cost of its two cuts, which is the potential's less what the bare slabs gain in DFT. Band edges are those of the unstrained bulk crystals in HSE06, plus any spin–orbit shift from r²SCAN in VASP, lined up by the atoms' potentials in each slab's middle, and followed to the interface along any field there.", "check_against_measurements": {"summary": "The barriers were compared with published measurements on 249 pairs, whatever face was measured and with a pair's two barriers related by its measured gap, and were 0.45 eV off for electrons and 0.53 for holes (root mean square), with the largest misses on wide gaps. Their differences between two substrates under one metal beat predicting none, though for electrons only narrowly without the gaps of over 5 eV, but those between two metals on one substrate didn't: they were 0.44 eV off against 0.38, though 70% of those measured at 0.2 eV or more had the right sign. The works were compared with those of 62 pairs, mostly from liquid drops on ceramics or glass and then raised by 28% (the median by which the solid metals' calculated surface energies exceed their liquids' measured surface tensions), and were 0.76 J/m² too high on average, most of all on nitrides, SiC and diamond, and their differences were worse than predicting none (1.04 against 0.54 J/m²). The dipole is unchecked. Where two metals' barriers were calculated to differ by 0.65 eV or more, the measured difference was typically a third of that, so a ranking of metals is the calculation's, and may not hold in real contacts. The 25 electron barriers that were calculated at 0.6 eV or less, with 1.5 eV or more for holes, were 0.5 eV too low on average. About a fifth of the library was added after this comparison: most of its magnets, ordered alloys and semimetals, every crystal of over 24 atoms, and those with Pr, Nd or a noble gas. Eleven electron barriers with those metals, seven of them Cr's, were then 0.77 eV off, or 0.43 without Cr on BN, which was 2.2 eV too low. Three more were stopped unfinished.", "properties": {"electron barrier": {"bar": "missed, with an error in a change of substrate of 0.63 eV, against a bar of 0.40 and 1.31 for predicting no change", "least_change_taken_as_resolved": "0.65 eV"}, "hole barrier": {"bar": "missed, with an error in a change of substrate of 0.80 eV, against a bar of 0.40 and 1.71 for predicting no change", "least_change_taken_as_resolved": "0.8 eV"}}, "failed": {"a barrier's change between two metals on one substrate": "an error of 0.44 eV, against a bar of 0.40 and 0.38 for predicting no change", "work of separation": "an error in a change of 1.04 J/m², against a bar of 0.45 and 0.54 for predicting no change"}}, "known_limit": "Against measurements of liquid metals on crystals with a gap, this method's works of separation did worse than predicting no change. They are those of ideal, clean faces, and can be many times the measured ones, above all on diamond, SiC and nitrides. Our DFT code often warns that a k-mesh, which is shifted off Γ, lacks the crystal's symmetry. For 107 bulk crystals with that warning, the HSE06 gaps were within 0.1 eV of VASP's. Its effect on the slabs is untested.", "warnings": ["Nothing tests how far the two crystals would react in time, or whether this interface could be grown. Other faces, endings or oxygen contents can give very different values."], "caution": "Some of these results are doubtful; see the notes after them.", "substrate": {"formula": "InAs", "space_group": "F-43m", "lattice_lengths_A": [6.088, 6.088, 6.088], "face": "(110)", "cells_in_the_ending": 1, "outer_planes_before_relaxing": "InAs, InAs at 2.2 Å", "on_the_relaxed_bare_face": "each element's outermost atom lies at a depth of 0.0 Å for As and 0.7 Å for In", "hse06_gap_eV": 0.29, "r2scan_rvv10_gap_without_spin_orbit_coupling_eV": 0.12, "spin_orbit_coupling_included": true, "bare_ionisation_energy_eV": 5.13, "bare_electron_affinity_eV": 4.84}, "film": {"formula": "PtSi", "space_group": "Pnma", "lattice_lengths_A": [5.611, 3.606, 5.932], "face": "(100)", "cells_in_the_ending": 1, "outer_planes_before_relaxing": "Si, Pt₂ at 1.0 Å, Si at 2.0 Å, Si at 2.8 Å", "on_the_relaxed_bare_face": "each element's outermost atom lies at a depth of 0.0 Å for Si and 0.9 Å for Pt", "note": "The lattice lengths are the unstrained crystal's, and the bare levels the strained film's.", "bare_work_function_eV": 5.13}, "fit": "5 cells of PtSi(100) on 4 of InAs(110), with [001] along [001], in 104.8 Å² and 188 atoms; the film is strained by +2.6% and −4.5% in the plane and +1.6% along its normal", "values": {"electron_barrier_eV": -0.2, "hole_barrier_eV": 0.49, "work_of_separation_J_per_m2": 1.7, "shortest_distance_across_A": 2.3, "interface_dipole_eV": 0.49}, "standard_errors": {"electron_barrier_eV": 0.2, "hole_barrier_eV": 0.2, "interface_dipole_eV": 0.2}, "definitions": {"electron_barrier_eV": "The substrate's conduction edge less the Fermi level.", "hole_barrier_eV": "The Fermi level less the substrate's valence edge.", "work_of_separation_J_per_m2": "The energy to part the interface into two relaxed slabs, with the film still strained.", "shortest_distance_across_A": "The shortest distance between an atom of the substrate and one of the film.", "interface_dipole_eV": "How far joining raises the film's levels against the substrate's, from where a common vacuum level puts them.", "standard_errors": "Rough allowances for tied endings, a field in a slab, charge in r²SCAN's bands or a semimetal's gap on the k-mesh. They aren't statistical, and leave out the method's own error."}, "search": ["the learned potential PET-MAD, with D3's dispersion, relaxed 32 placings, and has a work of separation of 1.75 J/m² for this one", "InAs ends, before relaxing and in one cell of its face, in InAs, InAs at 2.2 Å", "PtSi ends, before relaxing and in one cell of its face, in Si, Pt₂ at 1.0 Å, Si at 2.0 Å, Si at 2.8 Å"], "other_endings": [], "bonding": "shortest distance across 2.30 Å (Si–As, the film's atom first); contacts within 1.17 times their covalent radii and 0.7 Å of both atoms' shortest: Si–As 4.8 per nm² at 2.30–2.43 Å, Pt–In 9.5 per nm² at 2.67–3.19 Å", "structure": {"cell_A": [[0.0, 6.088, 0.0], [-17.219, 0.0, 0.0], [0.0, 0.0, 50.4]], "symbols": "In As In As In As In As In As In As In As In As In As In As In As In As In As In As In As In As In As In As In As In As In As In As In As In As In As In As In As In As In As In As In As In As In As In As In As In As In As In As In As In As In As In As In As In As Si Pt Pt Si Si Pt Pt Si Si Pt Pt Si Si Pt Pt Si Si Pt Pt Si Si Pt Pt Si Si Pt Pt Si Si Pt Pt Si Si Pt Pt Si Si Pt Pt Si Si Pt Pt Si Si Pt Pt Si Si Pt Pt Si Si Pt Pt Si Si Pt Pt Si Si Pt Pt Si Si Pt Pt Si Si Pt Pt Si Si Pt Pt Si Si Pt Pt Si Si Pt Pt Si Si Pt Pt Si Si Pt Pt Si Si Pt Pt Si Si Pt Pt Si", "substrate_atoms": 88, "positions_from_the_learned_potential_A": [[-12.91, 0.43, 7.6], [-10.76, 1.72, 6.86], [-10.75, 3.03, 9.17], [-12.91, 4.55, 9.3], [-12.91, 0.02, 11.45], [-10.76, 1.55, 11.39], [-10.76, 3.04, 13.57], [-12.91, 4.57, 13.57], [-8.61, 6.09, 15.72], [-10.76, 1.52, 15.72], [-10.76, 3.04, 17.87], [-8.61, 4.57, 17.87], [-12.91, 0.0, 20.02], [-10.76, 1.52, 20.02], [-10.76, 3.04, 22.18], [-12.91, 4.57, 22.18], [-12.92, 6.02, 24.37], [-10.77, 1.42, 24.23], [-10.76, 2.96, 26.3], [-12.88, 4.46, 26.52], [-12.79, 5.65, 28.9], [-10.77, 1.24, 28.34], [-8.61, 0.43, 7.6], [-6.45, 1.72, 6.86], [-6.45, 3.03, 9.17], [-8.6, 4.55, 9.3], [-8.61, 0.02, 11.45], [-6.45, 1.55, 11.39], [-6.46, 3.04, 13.57], [-8.61, 4.57, 13.57], [-4.3, 6.09, 15.72], [-6.46, 1.52, 15.72], [-6.46, 3.04, 17.87], [-4.3, 4.57, 17.87], [-8.61, 0.0, 20.02], [-6.46, 1.52, 20.02], [-6.46, 3.04, 22.18], [-8.61, 4.57, 22.18], [-8.61, 6.02, 24.37], [-6.47, 1.46, 24.25], [-6.46, 3.06, 26.29], [-8.65, 4.46, 26.52], [-8.75, 5.65, 28.9], [-6.75, 1.33, 28.27], [-4.3, 0.43, 7.6], [-2.15, 1.72, 6.86], [-2.14, 3.03, 9.17], [-4.3, 4.55, 9.3], [-4.3, 0.02, 11.45], [-2.15, 1.55, 11.39], [-2.15, 3.04, 13.57], [-4.3, 4.57, 13.57], [-0.0, 6.09, 15.72], [-2.15, 1.52, 15.72], [-2.15, 3.04, 17.87], [-0.0, 4.57, 17.87], [-4.3, 0.0, 20.02], [-2.15, 1.52, 20.02], [-2.15, 3.04, 22.18], [-4.3, 4.57, 22.18], [-4.29, 0.02, 24.33], [-2.16, 1.58, 24.36], [-2.16, 3.22, 26.44], [-4.36, 4.63, 26.55], [-4.84, 5.64, 28.96], [-2.16, 1.58, 28.44], [-17.22, 0.43, 7.6], [-15.06, 1.72, 6.86], [-15.06, 3.03, 9.17], [-17.21, 4.55, 9.3], [-17.22, 0.02, 11.45], [-15.06, 1.55, 11.39], [-15.07, 3.04, 13.57], [0.0, 4.57, 13.57], [-12.91, 6.09, 15.72], [-15.07, 1.52, 15.72], [-15.07, 3.04, 17.87], [-12.91, 4.57, 17.87], [0.0, 0.0, 20.02], [-15.07, 1.52, 20.02], [-15.07, 3.04, 22.18], [0.0, 4.57, 22.18], [-0.03, 0.02, 24.33], [-15.06, 1.46, 24.25], [-15.07, 3.06, 26.29], [-17.17, 4.63, 26.55], [-16.69, 5.64, 28.96], [-14.79, 1.34, 28.27], [-5.6, 1.53, 43.54], [-7.32, 0.15, 42.66], [-5.6, 3.74, 42.54], [-7.32, 2.4, 41.65], [-5.6, 5.49, 40.88], [-7.32, 0.82, 39.78], [-5.6, 3.19, 39.68], [-7.32, 4.61, 38.79], [-5.6, 1.52, 37.94], [-7.32, 0.13, 36.96], [-5.6, 3.84, 36.88], [-7.32, 2.44, 35.9], [-5.64, 5.45, 35.07], [-7.34, 0.79, 34.14], [-5.64, 3.16, 33.99], [-7.32, 4.57, 33.0], [-5.59, 1.59, 32.15], [-7.29, 0.16, 31.31], [-5.31, 3.81, 31.01], [-7.12, 2.49, 30.24], [-9.05, 1.53, 43.54], [-10.77, 0.15, 42.66], [-9.04, 3.74, 42.54], [-10.77, 2.4, 41.65], [-9.04, 5.49, 40.88], [-10.77, 0.82, 39.78], [-9.04, 3.19, 39.68], [-10.77, 4.61, 38.79], [-9.04, 1.52, 37.94], [-10.76, 0.13, 36.96], [-9.04, 3.84, 36.88], [-10.76, 2.44, 35.9], [-9.06, 5.44, 35.05], [-10.77, 0.79, 34.14], [-9.06, 3.16, 33.95], [-10.77, 4.57, 32.98], [-9.03, 1.58, 32.1], [-10.76, 0.15, 31.29], [-8.94, 3.85, 31.02], [-10.77, 2.52, 30.25], [-12.49, 1.53, 43.54], [-14.21, 0.15, 42.66], [-12.49, 3.74, 42.54], [-14.21, 2.4, 41.65], [-12.49, 5.49, 40.88], [-14.21, 0.82, 39.78], [-12.49, 3.19, 39.68], [-14.21, 4.61, 38.79], [-12.48, 1.52, 37.94], [-14.2, 0.13, 36.96], [-12.48, 3.84, 36.88], [-14.21, 2.44, 35.9], [-12.48, 5.44, 35.05], [-14.2, 0.79, 34.14], [-12.48, 3.16, 33.95], [-14.21, 4.57, 33.0], [-12.5, 1.58, 32.1], [-14.23, 0.16, 31.31], [-12.59, 3.85, 31.02], [-14.41, 2.49, 30.24], [-15.93, 1.53, 43.54], [-0.44, 0.15, 42.66], [-15.93, 3.74, 42.54], [-0.43, 2.4, 41.65], [-15.93, 5.49, 40.88], [-0.44, 0.82, 39.78], [-15.93, 3.19, 39.68], [-0.43, 4.61, 38.79], [-15.93, 1.52, 37.94], [-0.43, 0.13, 36.96], [-15.93, 3.84, 36.88], [-0.43, 2.44, 35.9], [-15.89, 5.45, 35.07], [-0.42, 0.77, 34.17], [-15.9, 3.16, 33.99], [-0.44, 4.56, 33.1], [-15.94, 1.59, 32.15], [-0.45, 0.19, 31.38], [-16.21, 3.81, 31.01], [-0.72, 2.33, 30.23], [-2.16, 1.53, 43.54], [-3.88, 0.15, 42.66], [-2.16, 3.74, 42.54], [-3.88, 2.4, 41.65], [-2.15, 5.49, 40.88], [-3.88, 0.82, 39.78], [-2.16, 3.19, 39.68], [-3.88, 4.61, 38.79], [-2.15, 1.52, 37.94], [-3.87, 0.13, 36.96], [-2.15, 3.84, 36.88], [-3.87, 2.44, 35.9], [-2.16, 5.47, 35.11], [-3.9, 0.77, 34.17], [-2.16, 3.14, 34.17], [-3.88, 4.56, 33.11], [-2.16, 1.56, 32.31], [-3.86, 0.19, 31.38], [-2.16, 3.87, 31.42], [-3.59, 2.33, 30.23]], "relaxed_positions_A": [[-12.91, 0.43, 7.6], [-10.76, 1.72, 6.86], [-10.75, 3.03, 9.17], [-12.91, 4.55, 9.3], [-12.91, 0.02, 11.45], [-10.76, 1.55, 11.39], [-10.76, 3.04, 13.57], [-12.91, 4.57, 13.57], [-8.61, 6.09, 15.72], [-10.76, 1.52, 15.72], [-10.76, 3.04, 17.87], [-8.61, 4.57, 17.87], [-12.91, 0.0, 20.02], [-10.76, 1.52, 20.02], [-10.76, 3.04, 22.18], [-12.91, 4.57, 22.18], [-12.92, 6.01, 24.39], [-10.76, 1.41, 24.23], [-10.76, 2.94, 26.31], [-12.88, 4.45, 26.53], [-12.82, 5.62, 28.95], [-10.77, 1.18, 28.36], [-8.61, 0.43, 7.6], [-6.45, 1.72, 6.86], [-6.45, 3.03, 9.17], [-8.6, 4.55, 9.3], [-8.61, 0.02, 11.45], [-6.45, 1.55, 11.39], [-6.46, 3.04, 13.57], [-8.61, 4.57, 13.57], [-4.3, 6.09, 15.72], [-6.46, 1.52, 15.72], [-6.46, 3.04, 17.87], [-4.3, 4.57, 17.87], [-8.61, 0.0, 20.02], [-6.46, 1.52, 20.02], [-6.46, 3.04, 22.18], [-8.61, 4.57, 22.18], [-8.61, 6.01, 24.39], [-6.47, 1.47, 24.24], [-6.43, 3.05, 26.31], [-8.64, 4.45, 26.53], [-8.72, 5.62, 28.95], [-6.76, 1.3, 28.25], [-4.3, 0.43, 7.6], [-2.15, 1.72, 6.86], [-2.14, 3.03, 9.17], [-4.3, 4.55, 9.3], [-4.3, 0.02, 11.45], [-2.15, 1.55, 11.39], [-2.15, 3.04, 13.57], [-4.3, 4.57, 13.57], [0.0, 6.09, 15.72], [-2.15, 1.52, 15.72], [-2.15, 3.04, 17.87], [0.0, 4.57, 17.87], [-4.3, 0.0, 20.02], [-2.15, 1.52, 20.02], [-2.15, 3.04, 22.18], [-4.3, 4.57, 22.18], [-4.28, 0.04, 24.34], [-2.15, 1.6, 24.37], [-2.15, 3.24, 26.48], [-4.36, 4.67, 26.57], [-4.86, 5.63, 29.02], [-2.15, 1.55, 28.44], [-17.22, 0.43, 7.6], [-15.06, 1.72, 6.86], [-15.06, 3.03, 9.17], [-17.21, 4.55, 9.3], [-17.22, 0.02, 11.45], [-15.06, 1.55, 11.39], [-15.07, 3.04, 13.57], [0.0, 4.57, 13.57], [-12.91, 6.09, 15.72], [-15.07, 1.52, 15.72], [-15.07, 3.04, 17.87], [-12.91, 4.57, 17.87], [0.0, 0.0, 20.02], [-15.07, 1.52, 20.02], [-15.07, 3.04, 22.18], [0.0, 4.57, 22.18], [-0.03, 0.04, 24.34], [-15.05, 1.47, 24.24], [-15.1, 3.05, 26.31], [-17.17, 4.67, 26.57], [-16.67, 5.63, 29.02], [-14.77, 1.31, 28.25], [-5.61, 1.54, 43.54], [-7.33, 0.15, 42.66], [-5.61, 3.74, 42.54], [-7.33, 2.41, 41.66], [-5.6, 5.5, 40.88], [-7.33, 0.83, 39.78], [-5.6, 3.2, 39.68], [-7.33, 4.62, 38.79], [-5.6, 1.53, 37.94], [-7.32, 0.13, 36.96], [-5.6, 3.84, 36.88], [-7.32, 2.45, 35.9], [-5.63, 5.45, 35.08], [-7.34, 0.77, 34.18], [-5.6, 3.14, 34.01], [-7.28, 4.54, 33.0], [-5.6, 1.56, 32.18], [-7.34, 0.17, 31.37], [-5.38, 3.81, 31.05], [-7.15, 2.46, 30.23], [-9.05, 1.54, 43.54], [-10.77, 0.15, 42.66], [-9.05, 3.74, 42.54], [-10.77, 2.41, 41.66], [-9.05, 5.5, 40.88], [-10.77, 0.83, 39.78], [-9.05, 3.2, 39.68], [-10.77, 4.62, 38.79], [-9.04, 1.53, 37.94], [-10.76, 0.13, 36.96], [-9.04, 3.84, 36.88], [-10.77, 2.45, 35.9], [-9.06, 5.45, 35.07], [-10.77, 0.8, 34.16], [-9.03, 3.16, 33.99], [-10.77, 4.55, 33.0], [-9.05, 1.56, 32.15], [-10.76, 0.15, 31.31], [-8.97, 3.81, 31.06], [-10.76, 2.52, 30.24], [-12.49, 1.54, 43.54], [-14.21, 0.15, 42.66], [-12.49, 3.74, 42.54], [-14.21, 2.41, 41.66], [-12.49, 5.5, 40.88], [-14.21, 0.83, 39.78], [-12.49, 3.2, 39.68], [-14.21, 4.62, 38.79], [-12.49, 1.53, 37.94], [-14.21, 0.13, 36.96], [-12.49, 3.84, 36.88], [-14.21, 2.45, 35.9], [-12.47, 5.45, 35.07], [-14.19, 0.77, 34.18], [-12.5, 3.16, 33.99], [-14.25, 4.54, 33.0], [-12.48, 1.56, 32.15], [-14.19, 0.18, 31.37], [-12.56, 3.81, 31.06], [-14.38, 2.46, 30.23], [-15.94, 1.54, 43.54], [-0.44, 0.15, 42.66], [-15.94, 3.74, 42.54], [-0.44, 2.41, 41.66], [-15.93, 5.5, 40.88], [-0.44, 0.83, 39.78], [-15.94, 3.2, 39.68], [-0.44, 4.62, 38.79], [-15.93, 1.53, 37.94], [-0.43, 0.13, 36.96], [-15.93, 3.84, 36.88], [-0.43, 2.45, 35.9], [-15.91, 5.45, 35.08], [-0.42, 0.76, 34.19], [-15.93, 3.14, 34.01], [-0.46, 4.55, 33.08], [-15.93, 1.56, 32.17], [-0.46, 0.21, 31.4], [-16.15, 3.81, 31.06], [-0.68, 2.35, 30.2], [-2.16, 1.54, 43.54], [-3.88, 0.15, 42.66], [-2.16, 3.74, 42.54], [-3.88, 2.41, 41.66], [-2.16, 5.5, 40.88], [-3.88, 0.83, 39.78], [-2.16, 3.2, 39.68], [-3.88, 4.62, 38.79], [-2.16, 1.53, 37.94], [-3.88, 0.13, 36.96], [-2.16, 3.84, 36.88], [-3.88, 2.45, 35.9], [-2.16, 5.47, 35.11], [-3.89, 0.76, 34.19], [-2.16, 3.13, 34.18], [-3.86, 4.55, 33.08], [-2.16, 1.58, 32.31], [-3.85, 0.21, 31.4], [-2.16, 3.85, 31.37], [-3.63, 2.35, 30.19]], "largest_force_eV_per_A": 0.027}, "notes_on_the_results": {"warnings": ["r²SCAN all but closes InAs's gap, so its edges are less sure.", "The Fermi level has reached r²SCAN's own conduction band, whose carriers hold it back, so the barriers are less sure. The edges are read just behind the relaxed atoms.", "A negative barrier's size isn't reliable, since the edges were corrected after the charge had settled, and the k-mesh misses the band's extremum. It means that there is little or no barrier, and that the other is about the gap."]}, "run_times": ["structure search with the learned potential PET-MAD and D3 (188 atoms): 280 s on 16 vCPUs (AMD EPYC).", "r²SCAN+rVV10 potentials and edges of a bulk crystal in our DFT code (2 atoms): 4 s on 16 vCPUs (AMD EPYC).", "HSE06 band edges of a bulk crystal in our DFT code (2 atoms): 6 s on 16 vCPUs (AMD EPYC).", "r²SCAN+rVV10 relaxation of a slab in our DFT code, 3 runs (88 to 188 atoms): 240 to 952 s each on 16 vCPUs (AMD EPYC, Intel Xeon).", "r²SCAN+rVV10 single point of a slab in our DFT code (188 atoms): 330 s on 60 vCPUs (Intel Xeon).", "r²SCAN+rVV10 single point of a slab in our DFT code, 2 runs (88 to 100 atoms): 158 to 163 s each on 16 vCPUs (AMD EPYC)."]}